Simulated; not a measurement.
{"formula": "Ca3Pd8Ga", "space_group": "R3m", "property": "plasma frequency and Fermi velocity", "method": {"name": "r²SCAN", "program": "The DFT code and BoltzTraP2 26.3.1", "known_error": "In our tests on 28 metals, its plasma frequencies missed the measured ones by 13% in the median and were mostly too high, most of all in the magnets Fe and FeSn, at 1.7 and 2.6 times the measured."}, "notes": ["BoltzTraP2 interpolated the bands from 663 irreducible k-points. The sums over the Fermi surface are at 300 K, without spin–orbit coupling. The plasma frequency is Drude's, unscreened. All electrons are taken to have one mean free path λ, which isn't calculated. Correlations that make electrons heavier are left out."], "caution": "The crystal's structure or ground state is in some doubt; see the notes after the results.", "structure": {"cell": {"a": 5.394, "c": 26.248}, "sites": [["Ca", "3a", 0, 0, 0], ["Ca", "3a", 0, 0, 0.1305], ["Ca", "3a", 0, 0, 0.5189], ["Pd", "3a", 0, 0, 0.3166], ["Pd", "3a", 0, 0, 0.8175], ["Pd", "9b", 0.167, 0.833, 0.4], ["Pd", "9b", 0.1667, 0.8333, 0.9013], ["Ga", "3a", 0, 0, 0.65]], "relaxed_in": "r²SCAN", "starting_structure": "a guess, made by putting other elements into a known structure and scaling its cell"}, "values": {"plasma_frequency_eV": 3.21, "rms_fermi_velocity_1e5_m_per_s": 4.23, "resistivity_times_mean_free_path_1e-16_ohm_m2": 21.0, "lowest_plasma_frequency_eV": 2.94, "highest_plasma_frequency_eV": 3.34, "resistivity_times_mean_free_path_along_best_axis_1e-16_ohm_m2": 19.3, "resistivity_times_mean_free_path_along_worst_axis_1e-16_ohm_m2": 25.7}, "ground_state": {"method": "r²SCAN", "program": "dft", "energy_above_hull_meV_per_atom": 99, "magnetic_order": "none"}, "notes_on_the_results": {"notes": ["The plasma frequency is 3.34 eV in the ab plane and 2.94 along c, with a root mean square of 3.21. On their own k-mesh, these sums have 0.40 states per eV and atom at the Fermi level.", "The resistivity times λ is 19.3 × 10⁻¹⁶ Ω m² in the ab plane and 25.7 along c, with a harmonic mean of 21.0.", "The remaining notes are on the crystal's structure and ground state.", "The crystal's relaxation moved far from the starting structure."]}, "run_times": {"this_property": ["r²SCAN single point with band energies (12 atoms, 242 k-points, bands at 48 k-points): 65 s on 4 vCPUs (Intel Xeon).", "r²SCAN single point with band energies, 6 runs (12 atoms, 242 k-points): from 25 s (bands at 98 k-points) to 82 s (bands at 663 k-points) on 16 vCPUs (Intel Xeon), summing to 5.5 min.", "BoltzTraP2, band interpolation and Boltzmann transport, 4 runs (12 atoms, 8 bands): from 3 s (98 irreducible k-points) to 7 s (663 irreducible k-points) on 4 vCPUs, summing to 21 s.", "Together these used 95 vCPU-minutes."]}}